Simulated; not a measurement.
{"material": "R-3c IrF₃(01-12) on F-43m BeSe(110)", "family": "junctions of semiconductors and insulators", "design": {"substrate": "BeSe", "film": "IrF3", "fit": 1}, "method": "One abrupt interface between two stoichiometric slabs in vacuum, at 0 K, with the film strained to the substrate. Indices are on the axes of each space group's standard setting. Each crystal was relaxed beforehand in r²SCAN+rVV10 in VASP. The learned potential PET-MAD ranked its faces and endings, and with D3 chose the arrangement, and but for magnetic metals and some other magnets set the film's thinning and inner displacements and each slab's far face, which DFT holds as they are. r²SCAN+rVV10 in our DFT code (PAW, 480 eV, dipole correction) relaxed up to 6 Å on each side of the interface, and the same atoms of each slab alone, for up to three pairs of endings. The values are those of the pair with the highest work of separation less the cost of its two cuts, which is the potential's less what the bare slabs gain in DFT. Band edges are those of the unstrained bulk crystals in HSE06, plus any spin–orbit shift from r²SCAN in VASP, lined up by the atoms' potentials in each slab's middle, and followed to the interface along any field there.", "check_against_measurements": {"summary": "The valence offsets were compared with published measurements on 103 pairs, whatever face was measured, and the conduction offsets on 40, many of them derived from measured gaps. They were 0.91 and 0.93 eV off (root mean square). Half of the valence offsets were within 0.38 eV, but 19 missed by over 1 eV, and the worst by 3.9 eV. Sorted afterwards, those with a face that is said to be made neutral by a partly filled plane, or with a warning of a field, did no better than predicting no change, and those with a gap of over 6 eV were about 1.2 eV off. The work and the dipole are unchecked. About a fifth of the library was added after this comparison: most of its magnets, ordered alloys and semimetals, every crystal of over 24 atoms, and those with Pr, Nd or a noble gas.", "properties": {"valence offset": {"bar": "missed, with a mean error in a change of 0.92 eV, against a bar of 0.35 and 1.76 for predicting no change", "least_change_taken_as_resolved": "0.95 eV"}, "conduction offset": {"bar": "missed, with a mean error in a change of 0.70 eV, against a bar of 0.35 and 1.42 for predicting no change", "least_change_taken_as_resolved": "0.95 eV"}}}, "known_limit": "Our DFT code often warns that a k-mesh, which is shifted off Γ, lacks the crystal's symmetry. For 107 bulk crystals with that warning, the HSE06 gaps were within 0.1 eV of VASP's. Its effect on the slabs is untested.", "warnings": ["Nothing tests how far the two crystals would react in time, or whether this interface could be grown. Other faces, endings or oxygen contents can give very different values."], "caution": "Some of these results are doubtful; see the notes after them.", "substrate": {"formula": "BeSe", "space_group": "F-43m", "lattice_lengths_A": [5.156, 5.156, 5.156], "face": "(110)", "cells_in_the_ending": 1, "outer_planes_before_relaxing": "BeSe, BeSe at 1.8 Å", "on_the_relaxed_bare_face": "each element's outermost atom lies at a depth of 0.0 Å for Se and 0.5 Å for Be", "hse06_gap_eV": 3.34, "r2scan_rvv10_gap_without_spin_orbit_coupling_eV": 3.06, "spin_orbit_coupling_included": true, "bare_ionisation_energy_eV": 6.39, "bare_electron_affinity_eV": 3.05}, "film": {"formula": "IrF3", "space_group": "R-3c", "lattice_lengths_A": [4.888, 4.888, 13.604], "face": "(01-12)", "cells_in_the_ending": 1, "outer_planes_before_relaxing": "F, F₂ at 1.2 Å, Ir₂ at 1.8 Å, F₂ at 2.4 Å (the cut goes through a plane of F₂, and leaves it partly filled, with F)", "on_the_relaxed_bare_face": "each element's outermost atom lies at a depth of 0.0 Å for F and 1.7 Å for Ir", "note": "The lattice lengths are the unstrained crystal's, and the bare levels the strained film's.", "hse06_gap_eV": 3.23, "r2scan_rvv10_gap_without_spin_orbit_coupling_eV": 1.74, "spin_orbit_coupling_included": true, "bare_ionisation_energy_eV": 8.44, "bare_electron_affinity_eV": 5.21}, "fit": "3 cells of IrF₃(01-12) on 4 of BeSe(110), with [01-1-1] along [001], in 75.2 Å² and 224 atoms; the film is strained by −0.6% and −3.5% in the plane and +0.9% along its normal", "values": {"valence_offset_eV": -0.26, "conduction_offset_eV": -0.36, "work_of_separation_J_per_m2": 1.67, "shortest_distance_across_A": 1.54, "interface_dipole_eV": 1.8, "alignment": "staggered (type II), with the lower conduction edge in IrF₃ and the higher valence edge in BeSe"}, "standard_errors": {}, "definitions": {"valence_offset_eV": "The film's valence edge less the substrate's.", "conduction_offset_eV": "The film's conduction edge less the substrate's.", "work_of_separation_J_per_m2": "The energy to part the interface into two relaxed slabs, with the film still strained.", "shortest_distance_across_A": "The shortest distance between an atom of the substrate and one of the film.", "interface_dipole_eV": "How far joining raises the film's levels against the substrate's, from where a common vacuum level puts them."}, "search": ["the learned potential PET-MAD, with D3's dispersion, relaxed 32 placings, and has a work of separation of 1.65 J/m² for this one", "BeSe ends, before relaxing and in one cell of its face, in BeSe, BeSe at 1.8 Å", "IrF₃ ends, before relaxing and in one cell of its face, in F, F₂ at 1.2 Å, Ir₂ at 1.8 Å, F₂ at 2.4 Å (the cut goes through a plane of F₂, and leaves it partly filled, with F)"], "other_endings": [], "bonding": "shortest distance across 1.54 Å (F–Be, the film's atom first); contacts within 1.17 times their covalent radii and 0.7 Å of both atoms' shortest: F–Be 4.0 per nm² at 1.54–1.56 Å, Ir–Se 4.0 per nm² at 2.53–2.65 Å", "structure": {"cell_A": [[0.0, 5.156, 0.0], [-14.582, 0.0, 0.0], [0.0, 0.0, 53.76]], "symbols": "Be Se Be Se Be Se Be Se Be Se Be Se Be Se Be Se Be Se Be Se Be Se Be Se Be Se Be Se Be Se Be Se Be Se Be Se Be Se Be Se Be Se Be Se Be Se Be Se Be Se Be Se Be Se Be Se Be Se Be Se Be Se Be Se Be Se Be Se Be Se Be Se Be Se Be Se Be Se Be Se F F F Ir Ir F F F F F F Ir Ir F F F F F F Ir Ir F F F F F F Ir Ir F F F F F F Ir Ir F F F F F F Ir Ir F F F F F F Ir Ir F F F F F F Ir Ir F F F F F F Ir Ir F F F F F F Ir Ir F F F F F F Ir Ir F F F F F F Ir Ir F F F F F F Ir Ir F F F F F F Ir Ir F F F F F F Ir Ir F F F F F F Ir Ir F F F F F F Ir Ir F F F F F F Ir Ir F F F", "substrate_atoms": 80, "positions_from_the_learned_potential_A": [[-9.11, 2.21, 7.83], [-10.93, 1.21, 7.28], [-10.93, 0.01, 9.16], [-9.11, 3.87, 9.22], [-9.11, 2.57, 11.05], [-10.94, 1.28, 11.03], [-10.94, 0.0, 12.85], [-9.11, 3.87, 12.85], [-9.11, 2.58, 14.67], [-10.94, 1.29, 14.67], [-10.94, 0.0, 16.49], [-9.11, 3.87, 16.49], [-9.11, 2.58, 18.32], [-10.94, 1.29, 18.32], [-10.93, 5.15, 20.16], [-9.11, 3.85, 20.23], [-9.11, 2.57, 22.16], [-10.96, 1.26, 22.0], [-11.24, 5.14, 23.82], [-9.1, 3.96, 24.01], [-5.47, 2.21, 7.83], [-7.29, 1.21, 7.28], [-7.29, 0.01, 9.16], [-5.47, 3.87, 9.22], [-5.47, 2.57, 11.05], [-7.29, 1.28, 11.03], [-7.29, 0.0, 12.85], [-5.47, 3.87, 12.85], [-5.47, 2.58, 14.67], [-7.29, 1.29, 14.67], [-7.29, 0.0, 16.49], [-5.47, 3.87, 16.49], [-5.47, 2.58, 18.32], [-7.29, 1.29, 18.32], [-7.3, 0.02, 20.16], [-5.49, 3.87, 20.17], [-5.38, 2.62, 22.06], [-7.24, 1.34, 21.97], [-7.26, 0.07, 23.8], [-5.17, 4.05, 23.88], [-1.82, 2.21, 7.83], [-3.64, 1.21, 7.28], [-3.64, 0.01, 9.16], [-1.82, 3.87, 9.22], [-1.82, 2.57, 11.05], [-3.64, 1.28, 11.03], [-3.65, 0.0, 12.85], [-1.82, 3.87, 12.85], [-1.82, 2.58, 14.67], [-3.65, 1.29, 14.67], [-3.65, 0.0, 16.49], [-1.82, 3.87, 16.49], [-1.82, 2.58, 18.32], [-3.65, 1.29, 18.32], [-3.67, 5.13, 20.08], [-1.82, 3.9, 20.02], [-1.85, 2.57, 21.75], [-3.64, 1.31, 21.8], [-3.32, 0.09, 23.6], [-1.86, 3.68, 23.54], [-12.76, 2.21, 7.83], [-14.58, 1.21, 7.28], [-14.58, 0.01, 9.16], [-12.76, 3.87, 9.22], [-12.76, 2.57, 11.05], [-14.58, 1.28, 11.03], [-14.58, 0.0, 12.85], [-12.76, 3.87, 12.85], [-12.76, 2.58, 14.67], [-14.58, 1.29, 14.67], [-14.58, 0.0, 16.49], [-12.76, 3.87, 16.49], [-12.76, 2.58, 18.32], [-14.58, 1.29, 18.32], [-14.56, 5.12, 20.08], [-12.74, 3.83, 20.2], [-12.81, 2.5, 22.06], [-0.03, 1.27, 21.85], [-0.15, 4.79, 23.23], [-13.04, 3.75, 24.01], [-3.5, 0.99, 46.48], [-1.09, 0.47, 45.51], [-0.22, 3.04, 45.54], [-14.03, 1.34, 44.79], [-1.87, 3.93, 44.8], [-2.65, 2.2, 44.12], [-3.56, 4.78, 44.12], [-1.12, 4.16, 42.96], [-0.35, 1.6, 42.95], [-3.64, 3.52, 41.81], [-2.73, 0.95, 41.82], [-1.97, 4.39, 41.15], [-14.12, 1.81, 41.14], [-0.3, 0.1, 40.47], [-1.19, 2.68, 40.46], [-3.55, 2.02, 39.32], [-2.8, 4.59, 39.32], [-1.2, 1.37, 38.17], [-0.3, 3.94, 38.18], [-14.12, 2.23, 37.51], [-1.96, 4.81, 37.51], [-2.73, 3.09, 36.84], [-3.62, 0.52, 36.84], [-1.12, 5.02, 35.69], [-0.37, 2.43, 35.69], [-3.63, 4.36, 34.55], [-2.73, 1.78, 34.55], [-1.97, 0.07, 33.88], [-14.11, 2.65, 33.88], [-0.3, 0.93, 33.21], [-1.19, 3.52, 33.21], [-3.55, 2.86, 32.07], [-2.8, 0.28, 32.07], [-1.2, 2.21, 30.92], [-0.3, 4.78, 30.93], [-14.11, 3.07, 30.23], [-1.97, 0.5, 30.22], [-2.72, 3.94, 29.53], [-3.62, 1.36, 29.53], [-1.2, 0.81, 28.37], [-0.28, 3.33, 28.36], [-3.78, 0.08, 27.05], [-2.87, 2.73, 26.88], [-2.05, 0.95, 26.54], [-14.02, 3.5, 26.48], [-0.31, 1.77, 25.87], [-1.18, 4.38, 26.05], [-2.95, 1.06, 24.72], [-8.36, 0.99, 46.48], [-5.95, 0.47, 45.51], [-5.08, 3.04, 45.54], [-4.31, 1.34, 44.79], [-6.73, 3.93, 44.8], [-7.51, 2.2, 44.12], [-8.42, 4.78, 44.12], [-5.98, 4.16, 42.96], [-5.21, 1.6, 42.95], [-8.5, 3.52, 41.81], [-7.59, 0.95, 41.82], [-6.83, 4.39, 41.15], [-4.39, 1.81, 41.14], [-5.16, 0.1, 40.47], [-6.06, 2.68, 40.46], [-8.41, 2.02, 39.32], [-7.66, 4.59, 39.32], [-6.06, 1.37, 38.17], [-5.16, 3.94, 38.18], [-4.4, 2.23, 37.51], [-6.82, 4.81, 37.51], [-7.59, 3.09, 36.84], [-8.49, 0.52, 36.84], [-5.98, 5.02, 35.69], [-5.23, 2.43, 35.69], [-8.49, 4.36, 34.55], [-7.59, 1.78, 34.55], [-6.83, 0.07, 33.88], [-4.39, 2.65, 33.88], [-5.16, 0.93, 33.21], [-6.06, 3.52, 33.21], [-8.41, 2.86, 32.07], [-7.66, 0.28, 32.07], [-6.06, 2.21, 30.92], [-5.16, 4.78, 30.93], [-4.38, 3.07, 30.23], [-6.83, 0.49, 30.27], [-7.58, 3.93, 29.59], [-8.49, 1.35, 29.59], [-6.04, 0.74, 28.47], [-5.11, 3.28, 28.38], [-8.63, 0.08, 27.33], [-7.67, 2.69, 27.31], [-6.95, 0.95, 26.72], [-4.63, 3.53, 26.34], [-5.33, 1.74, 25.88], [-6.44, 4.29, 26.2], [-7.57, 1.16, 24.83], [-13.22, 0.99, 46.48], [-10.81, 0.47, 45.51], [-9.94, 3.04, 45.54], [-9.17, 1.34, 44.79], [-11.59, 3.93, 44.8], [-12.37, 2.2, 44.12], [-13.28, 4.78, 44.12], [-10.84, 4.16, 42.96], [-10.07, 1.6, 42.95], [-13.36, 3.52, 41.81], [-12.45, 0.95, 41.82], [-11.69, 4.39, 41.15], [-9.26, 1.81, 41.14], [-10.02, 0.1, 40.47], [-10.92, 2.68, 40.46], [-13.27, 2.02, 39.32], [-12.53, 4.59, 39.32], [-10.92, 1.37, 38.17], [-10.02, 3.94, 38.18], [-9.26, 2.23, 37.51], [-11.68, 4.81, 37.51], [-12.45, 3.09, 36.84], [-13.35, 0.52, 36.84], [-10.84, 5.02, 35.69], [-10.1, 2.43, 35.69], [-13.35, 4.36, 34.55], [-12.45, 1.78, 34.55], [-11.69, 0.07, 33.88], [-9.25, 2.65, 33.88], [-10.02, 0.93, 33.21], [-10.92, 3.52, 33.21], [-13.27, 2.86, 32.07], [-12.53, 0.28, 32.07], [-10.92, 2.21, 30.92], [-10.02, 4.78, 30.93], [-9.25, 3.07, 30.25], [-11.7, 0.49, 30.27], [-12.44, 3.93, 29.57], [-13.35, 1.35, 29.56], [-10.88, 0.75, 28.48], [-10.03, 3.28, 28.43], [-13.32, 0.08, 27.21], [-12.36, 2.68, 27.22], [-11.61, 0.94, 26.65], [-9.29, 3.52, 26.51], [-9.93, 1.73, 25.93], [-11.02, 4.33, 26.01], [-11.92, 1.11, 24.67]], "relaxed_positions_A": [[-9.11, 2.21, 7.83], [-10.93, 1.21, 7.28], [-10.93, 0.01, 9.16], [-9.11, 3.87, 9.22], [-9.11, 2.57, 11.05], [-10.94, 1.28, 11.03], [-10.94, 0.0, 12.85], [-9.11, 3.87, 12.85], [-9.11, 2.58, 14.67], [-10.94, 1.29, 14.67], [-10.94, 0.0, 16.49], [-9.11, 3.87, 16.49], [-9.11, 2.58, 18.32], [-10.94, 1.29, 18.32], [-10.93, 5.15, 20.16], [-9.11, 3.85, 20.24], [-9.1, 2.55, 22.15], [-10.95, 1.26, 22.0], [-11.26, 5.15, 23.84], [-9.1, 3.97, 24.01], [-5.47, 2.21, 7.83], [-7.29, 1.21, 7.28], [-7.29, 0.01, 9.16], [-5.47, 3.87, 9.22], [-5.47, 2.57, 11.05], [-7.29, 1.28, 11.03], [-7.29, 0.0, 12.85], [-5.47, 3.87, 12.85], [-5.47, 2.58, 14.67], [-7.29, 1.29, 14.67], [-7.29, 0.0, 16.49], [-5.47, 3.87, 16.49], [-5.47, 2.58, 18.32], [-7.29, 1.29, 18.32], [-7.29, 0.02, 20.16], [-5.48, 3.87, 20.17], [-5.38, 2.61, 22.05], [-7.24, 1.33, 21.97], [-7.25, 0.08, 23.81], [-5.18, 4.06, 23.88], [-1.82, 2.21, 7.83], [-3.64, 1.21, 7.28], [-3.64, 0.01, 9.16], [-1.82, 3.87, 9.22], [-1.82, 2.57, 11.05], [-3.64, 1.28, 11.03], [-3.65, 0.0, 12.85], [-1.82, 3.87, 12.85], [-1.82, 2.58, 14.67], [-3.65, 1.29, 14.67], [-3.65, 0.0, 16.49], [-1.82, 3.87, 16.49], [-1.82, 2.58, 18.32], [-3.65, 1.29, 18.32], [-3.67, 5.14, 20.09], [-1.82, 3.89, 20.03], [-1.85, 2.58, 21.78], [-3.63, 1.32, 21.82], [-3.33, 0.09, 23.62], [-1.85, 3.69, 23.58], [-12.76, 2.21, 7.83], [-14.58, 1.21, 7.28], [-14.58, 0.01, 9.16], [-12.76, 3.87, 9.22], [-12.76, 2.57, 11.05], [-14.58, 1.28, 11.03], [-14.58, 0.0, 12.85], [-12.76, 3.87, 12.85], [-12.76, 2.58, 14.67], [-14.58, 1.29, 14.67], [-14.58, 0.0, 16.49], [-12.76, 3.87, 16.49], [-12.76, 2.58, 18.32], [-14.58, 1.29, 18.32], [-14.56, 5.13, 20.08], [-12.75, 3.84, 20.2], [-12.81, 2.48, 22.04], [-0.03, 1.27, 21.87], [-0.14, 4.81, 23.26], [-13.04, 3.75, 24.02], [-3.5, 1.02, 46.47], [-1.09, 0.5, 45.49], [-0.23, 3.07, 45.52], [-14.04, 1.37, 44.77], [-1.87, 3.96, 44.78], [-2.65, 2.23, 44.11], [-3.56, 4.82, 44.1], [-1.12, 4.19, 42.95], [-0.35, 1.63, 42.94], [-3.64, 3.55, 41.8], [-2.73, 0.98, 41.8], [-1.97, 4.42, 41.13], [-14.12, 1.84, 41.13], [-0.3, 0.13, 40.45], [-1.2, 2.71, 40.45], [-3.55, 2.05, 39.31], [-2.81, 4.62, 39.31], [-1.2, 1.4, 38.16], [-0.3, 3.97, 38.17], [-14.12, 2.26, 37.5], [-1.96, 4.84, 37.5], [-2.73, 3.12, 36.83], [-3.63, 0.55, 36.82], [-1.12, 5.05, 35.68], [-0.38, 2.47, 35.68], [-3.64, 4.4, 34.54], [-2.73, 1.81, 34.54], [-1.97, 0.1, 33.87], [-14.12, 2.68, 33.87], [-0.3, 0.97, 33.2], [-1.2, 3.55, 33.2], [-3.55, 2.89, 32.05], [-2.81, 0.31, 32.05], [-1.2, 2.24, 30.91], [-0.3, 4.81, 30.91], [-14.11, 3.1, 30.22], [-1.97, 0.52, 30.22], [-2.73, 3.97, 29.51], [-3.62, 1.39, 29.51], [-1.19, 0.8, 28.36], [-0.28, 3.32, 28.35], [-3.79, 0.08, 27.06], [-2.9, 2.71, 26.9], [-2.05, 0.95, 26.54], [-14.01, 3.5, 26.47], [-0.3, 1.76, 25.89], [-1.19, 4.36, 26.11], [-2.97, 1.08, 24.74], [-8.36, 1.02, 46.47], [-5.95, 0.5, 45.49], [-5.09, 3.07, 45.52], [-4.32, 1.37, 44.77], [-6.73, 3.96, 44.78], [-7.51, 2.23, 44.11], [-8.43, 4.82, 44.1], [-5.98, 4.19, 42.95], [-5.21, 1.63, 42.94], [-8.5, 3.55, 41.8], [-7.59, 0.98, 41.8], [-6.83, 4.42, 41.13], [-4.4, 1.84, 41.13], [-5.16, 0.13, 40.45], [-6.06, 2.71, 40.45], [-8.41, 2.05, 39.31], [-7.67, 4.62, 39.31], [-6.07, 1.4, 38.16], [-5.16, 3.97, 38.17], [-4.4, 2.26, 37.5], [-6.82, 4.84, 37.5], [-7.59, 3.12, 36.83], [-8.49, 0.55, 36.82], [-5.98, 5.05, 35.68], [-5.24, 2.47, 35.68], [-8.5, 4.4, 34.54], [-7.59, 1.81, 34.54], [-6.83, 0.1, 33.87], [-4.39, 2.68, 33.87], [-5.16, 0.97, 33.2], [-6.06, 3.55, 33.2], [-8.41, 2.89, 32.05], [-7.67, 0.31, 32.05], [-6.07, 2.24, 30.91], [-5.16, 4.81, 30.91], [-4.38, 3.1, 30.21], [-6.83, 0.52, 30.26], [-7.57, 3.95, 29.58], [-8.49, 1.37, 29.58], [-6.03, 0.74, 28.46], [-5.13, 3.28, 28.37], [-8.63, 0.06, 27.34], [-7.68, 2.68, 27.33], [-6.97, 0.95, 26.73], [-4.64, 3.54, 26.32], [-5.35, 1.75, 25.89], [-6.46, 4.3, 26.19], [-7.58, 1.18, 24.84], [-13.22, 1.02, 46.47], [-10.81, 0.5, 45.49], [-9.95, 3.07, 45.52], [-9.18, 1.37, 44.77], [-11.59, 3.96, 44.78], [-12.37, 2.23, 44.11], [-13.29, 4.82, 44.1], [-10.84, 4.19, 42.95], [-10.07, 1.63, 42.94], [-13.36, 3.55, 41.8], [-12.45, 0.98, 41.8], [-11.69, 4.42, 41.13], [-9.26, 1.84, 41.13], [-10.02, 0.13, 40.45], [-10.92, 2.71, 40.45], [-13.27, 2.05, 39.31], [-12.53, 4.62, 39.31], [-10.93, 1.4, 38.16], [-10.02, 3.97, 38.17], [-9.26, 2.26, 37.5], [-11.69, 4.84, 37.5], [-12.45, 3.12, 36.83], [-13.35, 0.55, 36.82], [-10.84, 5.05, 35.68], [-10.1, 2.47, 35.68], [-13.36, 4.4, 34.54], [-12.45, 1.81, 34.54], [-11.69, 0.1, 33.87], [-9.26, 2.68, 33.87], [-10.02, 0.97, 33.2], [-10.92, 3.55, 33.2], [-13.27, 2.89, 32.05], [-12.53, 0.31, 32.05], [-10.93, 2.24, 30.91], [-10.02, 4.81, 30.91], [-9.25, 3.09, 30.24], [-11.69, 0.52, 30.26], [-12.44, 3.96, 29.56], [-13.35, 1.38, 29.55], [-10.86, 0.74, 28.48], [-10.04, 3.28, 28.42], [-13.3, 0.06, 27.23], [-12.36, 2.66, 27.24], [-11.61, 0.94, 26.65], [-9.28, 3.51, 26.49], [-9.93, 1.72, 25.94], [-11.02, 4.32, 26.01], [-11.93, 1.12, 24.69]], "largest_force_eV_per_A": 0.014}, "notes_on_the_results": {"warnings": ["Alone, the slab of IrF₃ has states deep in its gap, as a face that isn't fully reconstructed does. Its bare levels, the dipole and the work may therefore be far from a real surface's, and so may the line-up where the crystals hardly bond."]}, "run_times": ["structure search with the learned potential PET-MAD and D3 (224 atoms): 646 s on 16 vCPUs (AMD EPYC).", "r²SCAN+rVV10 potentials and edges of a bulk crystal in our DFT code, 2 runs (2 to 8 atoms): 5 s each on 16 vCPUs (AMD EPYC, Intel Xeon).", "HSE06 band edges of a bulk crystal in our DFT code, 2 runs (2 to 8 atoms): 9 s each on 16 vCPUs (AMD EPYC).", "r²SCAN+rVV10 relaxation of a slab in our DFT code, 3 runs (80 to 224 atoms): 104 to 846 s each on 16 vCPUs (Intel Xeon).", "r²SCAN+rVV10 single point of a slab in our DFT code, 3 runs (80 to 224 atoms): 35 to 505 s each on 16 vCPUs (AMD EPYC, Intel Xeon)."]}